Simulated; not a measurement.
{"formula": "CuAl5Se8", "space_group": "C2", "property": "phonon spectrum", "method": {"name": "harmonic phonons by finite displacements in r²SCAN", "program": "The DFT code for the forces and phonopy 4.13 for the interpolation, with our own scripts for the force constants and sums", "known_error": "In our tests of r²SCAN on insulators without moments, the highest optical frequency at Γ, without any longitudinal shift, was typically 1.3% from the measured one (91 crystals) and the entropy at 298 K 1.2% (62), with nine in ten within about 6 and 4%, but one soft polar mode was 30% too low."}, "notes": ["The force constants are from frozen waves at 6 distinct wavevectors, on a superlattice that is at least 13 Å across.", "The LO–TO splitting is from Born charges and ε∞ found by perturbation theory with r²SCAN.", "The optical frequencies at Γ are without the shift of the longitudinal modes.", "The sums over the modes are given whether or not the crystal survives to each temperature, and leave out anharmonicity and thermal expansion.", "An instability between the calculated wavevectors could be missed, as could a weak one to a uniform strain.", "The Debye temperature is that of a Debye spectrum with the same mean frequency, and can lie far from the usual one, which rests on the sound waves.", "The dispersion's lines are in the reciprocal axes of the conventional cell, and run from Γ up to the wave that doubles the primitive cell. A point with * is interpolated, which is least sure for the lowest branches, and can make a real mode imaginary. At ζ = 0 the longitudinal modes have their shift for that direction.", "Wavevectors q are in the reciprocal axes of the conventional cell. After ≡ comes the shortest equivalent one.", "The remaining notes are on the crystal's structure and ground state.", "r²SCAN puts Cu's and Ag's filled d levels too high, so such a compound's gap is typically 0.6 to 1.1 eV too narrow, and can close."], "values": {"has_imaginary_modes": false, "highest_frequency_cm-1": 426, "optical_frequencies_at_gamma_cm-1": [57, 60, 66, 70, 79, 80, 92, 95, 101, 111, 120, 121, 130, 138, 138, 145, 170, 170, 171, 184, 194, 199, 206, 211, 282, 289, 298, 304, 324, 336, 342, 351, 366, 371, 382, 391, 396, 399, 405], "highest_longitudinal_frequency_at_gamma_cm-1": 426, "frequencies_at_zone_boundary_cm-1": {"q = (0, 0, 1/2)": [40, 41, 57, 59, 72, 72, 74, 80, 81, 96, 98, 104, 108, 113, 125, 125, 140, 142, 147, 151, 169, 172, 188, 194, 196, 202, 208, 287, 293, 303, 304, 329, 330, 344, 362, 366, 370, 378, 386, 395, 406, 416], "q = (1/2, 1/2, 0)": [46, 49, 52, 56, 70, 73, 81, 87, 93, 96, 100, 103, 110, 112, 120, 124, 134, 140, 151, 158, 170, 172, 183, 190, 195, 199, 206, 280, 291, 300, 317, 324, 339, 344, 360, 368, 374, 376, 391, 400, 403, 423], "q = (1/2, 1/2, 1/2)": [54, 58, 68, 71, 73, 76, 81, 90, 97, 100, 103, 105, 113, 113, 120, 126, 138, 143, 148, 158, 162, 169, 176, 187, 192, 201, 203, 283, 289, 302, 321, 324, 335, 341, 354, 361, 372, 382, 384, 390, 405, 423], "q = (1, 0, 0) ≡ (0, 1, 0)": [56, 59, 60, 68, 76, 77, 77, 80, 85, 89, 91, 96, 102, 105, 111, 117, 119, 140, 150, 165, 170, 173, 180, 194, 199, 205, 206, 276, 289, 301, 320, 323, 327, 362, 364, 367, 370, 386, 405, 408, 409, 419], "q = (1, 0, 1/2) ≡ (0, 1, 1/2)": [58, 61, 68, 70, 71, 78, 79, 85, 90, 91, 99, 104, 108, 110, 112, 119, 132, 134, 159, 164, 168, 169, 185, 185, 189, 198, 205, 280, 286, 301, 321, 323, 341, 347, 357, 364, 382, 384, 394, 397, 408, 420]}, "dispersion_cm-1": {"(ζ, 0, 0)": {"ζ = 0": [0, 0, 0, 57, 60, 66, 70, 79, 80, 92, 96, 101, 111, 120, 122, 130, 138, 138, 145, 170, 171, 171, 184, 194, 199, 206, 211, 282, 290, 298, 321, 324, 341, 342, 352, 370, 373, 382, 391, 397, 399, 425], "ζ = 1/2*": [42, 57, 63, 67, 71, 74, 78, 82, 88, 95, 100, 102, 103, 110, 117, 124, 134, 141, 148, 165, 170, 173, 178, 191, 196, 199, 207, 280, 291, 300, 319, 326, 332, 350, 359, 368, 373, 376, 389, 400, 407, 420], "ζ = 1": [56, 59, 60, 68, 76, 77, 77, 80, 85, 89, 91, 96, 102, 105, 111, 117, 119, 140, 150, 165, 170, 173, 180, 194, 199, 205, 206, 276, 289, 301, 320, 323, 327, 362, 364, 367, 370, 386, 405, 408, 409, 419]}, "(0, ζ, 0)": {"ζ = 0": [0, 0, 0, 57, 60, 66, 70, 79, 80, 92, 95, 101, 111, 120, 121, 130, 138, 141, 145, 170, 170, 172, 185, 194, 199, 206, 211, 282, 289, 304, 318, 336, 336, 343, 351, 367, 371, 383, 396, 397, 405, 414], "ζ = 1/2*": [40, 42, 60, 62, 66, 68, 72, 81, 85, 88, 94, 96, 103, 109, 115, 118, 125, 146, 150, 167, 172, 175, 184, 197, 199, 199, 209, 278, 289, 303, 318, 329, 329, 352, 359, 371, 378, 378, 401, 401, 412, 412], "ζ = 1": [56, 59, 60, 68, 76, 77, 77, 80, 85, 89, 91, 96, 102, 105, 111, 117, 119, 140, 150, 165, 170, 173, 180, 194, 199, 205, 206, 276, 289, 301, 320, 323, 327, 362, 364, 367, 370, 386, 405, 408, 409, 419]}, "(0, 0, ζ)": {"ζ = 0": [0, 0, 0, 57, 60, 66, 70, 79, 80, 92, 96, 101, 111, 120, 122, 130, 138, 138, 145, 170, 171, 171, 184, 194, 199, 206, 211, 287, 296, 298, 304, 324, 342, 343, 351, 369, 381, 382, 391, 399, 405, 416], "ζ = 1/4*": [21, 31, 45, 54, 66, 69, 74, 78, 84, 95, 98, 102, 107, 115, 122, 129, 137, 142, 145, 162, 171, 172, 186, 192, 199, 204, 209, 287, 294, 300, 304, 325, 338, 344, 355, 369, 378, 380, 387, 397, 405, 416], "ζ = 1/2": [40, 41, 57, 59, 72, 72, 74, 80, 81, 96, 98, 104, 108, 113, 125, 125, 140, 142, 147, 151, 169, 172, 188, 194, 196, 202, 208, 287, 293, 303, 304, 329, 330, 344, 362, 366, 370, 378, 386, 395, 406, 416]}}, "density_of_states": {"bin_width_cm-1": 25, "percent_of_modes": [0, 2, 12, 12, 12, 7, 8, 8, 4, 0, 0, 5, 6, 5, 7, 8, 5, 0]}, "mean_frequency_cm-1": 204, "mean_frequency_by_element_cm-1": {"Cu": 117, "Al": 307, "Se": 150}, "debye_temperature_of_the_mean_frequency_K": 391, "widest_gap_cm-1": 65, "branch_groups": [{"branches": 27, "range_cm-1": [0, 211], "kinetic_energy_percent": {"Se": 78, "Cu": 11, "Al": 10}}, {"branches": 15, "range_cm-1": [276, 426], "kinetic_energy_percent": {"Al": 81, "Se": 19}}], "zero_point_energy_meV_per_atom": 37.9, "vibrational_free_energy_meV_per_atom": {"50 K": 37, "100 K": 33, "200 K": 15, "298 K": -13, "600 K": -140, "1000 K": -367}, "vibrational_entropy_J_per_K_mol_atoms": {"50 K": 3.8, "100 K": 11.0, "200 K": 23.0, "298 K": 31.6, "600 K": 48.1, "1000 K": 60.6}, "isochoric_heat_capacity_J_per_K_mol_atoms": {"50 K": 7.1, "100 K": 13.9, "200 K": 20.3, "298 K": 22.5, "600 K": 24.3, "1000 K": 24.7}, "isochoric_specific_heat_at_298_K_J_per_g_K": 0.38, "mean_on_site_force_constant_N_per_m": {"Cu": 62, "Al": 168, "Se": 139}, "rms_displacement_along_one_axis_at_298_K_Å": {"Cu": 0.133, "Al": 0.1, "Se": 0.101}, "rms_displacement_along_one_axis_at_0_K_Å": {"Cu": 0.054, "Al": 0.053, "Se": 0.044}, "rms_displacement_by_axis_at_298_K_Å": {"Cu": {"a": 0.134, "b": 0.132, "c": 0.132}, "Al": {"a": 0.101, "b": 0.099, "c": 0.1}, "Se": {"a": 0.101, "b": 0.101, "c": 0.099}}}, "structure": {"cell": {"a": 7.825, "b": 10.919, "c": 7.829, "beta": 90.22}, "sites": [["Cu", "2a", 0, 0, 0], ["Al", "2a", 0, 0.5138, 0], ["Al", "2b", 0, 0.502, 0.5], ["Al", "2b", 0, 0.9884, 0.5], ["Al", "4c", 0.2379, 0.7514, 0.2439], ["Se", "4c", 0.0023, 0.3729, 0.2481], ["Se", "4c", 0.0131, 0.8698, 0.7503], ["Se", "4c", 0.2462, 0.1287, 0.4942], ["Se", "4c", 0.2479, 0.1322, 0.0074]], "relaxed_in": "r²SCAN", "starting_structure": "a guess, made by putting other elements into another crystal's structure, and relaxing or resizing it with learned potentials"}, "ground_state": {"method": "r²SCAN", "program": "dft", "energy_above_hull_meV_per_atom": 0, "magnetic_order": "none"}, "notes_on_the_results": {"notes": ["The zone's boundary is listed only where a wave doubles the cell. The softest mode there has 67% of its kinetic energy on Se, 21% on Cu and 12% on Al, and moves the atoms mostly along a. Cu moves furthest."]}, "run_times": {"this_property": ["r²SCAN single point, 47 runs (14 atoms, 64 k-points): 52 to 94 s each on 4 vCPUs (Intel Xeon), summing to 56 min.", "r²SCAN single point, 149 runs (28 atoms, 32 k-points): 17 to 77 s each on 16 vCPUs, summing to 1.8 h.", "r²SCAN DFPT permittivity and Born charges with their ground state (14 atoms, 48 k-points, further k-points of its own for the field's response): 3.3 min on 16 vCPUs (Intel Xeon).", "phonopy, phonon spectrum and thermal properties from given force constants (14 atoms): 4 s on 4 vCPUs (AMD EPYC).", "phonopy, phonon density of states from given force constants (14 atoms): 2 s on 4 vCPUs (AMD EPYC).", "phonopy, phonon dispersion from given force constants (14 atoms): 2 s on 4 vCPUs (AMD EPYC).", "Together these used 33 vCPU-hours."]}}